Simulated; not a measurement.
{"series": "Local modes of v_P–H_i(+2) across hosts", "what_changes": "the host", "about": "These values are gathered from the members' own records, and the series may have further members that aren't given here. A pair of members is compared in the methods that have both. The methods disagree on it if two put it in opposite orders, each by more than any stated margin, and it's otherwise too close to tell if one is within that margin. Signs are counted likewise. A percentage is null where the mean size is within the margin. Agreement between methods doesn't show that they're right.", "quantities": [{"quantity": "the harmonic wavenumber of the highest local vibrational mode of the defect's light atoms and their neighbours, in cm⁻¹", "methods_and_checks": ["Plane-wave PAW DFT in VASP, by finite displacements, in cells of 64 to 224 sites. Each method relaxes the defect itself, on one fixed lattice. A mode counts as local only outside the host's phonon bands, so a defect with none may still vibrate faster than one whose mode lies in a gap between them. Another method's value is for the mode that is highest in r²SCAN, though it may not be that method's own highest. It's r²SCAN's value times their ratio, which may be from a smaller cell or fewer k-points. A small v is a vacancy. For modes of H, r²SCAN passed a check against 43 measured lines, mostly stretches, in Si, Ge, III–V and II–VI compounds and oxides. Taking the anharmonic fundamental where one is given, it was 3.3% off on average and 12% at worst, and its changes between defects in one host were 15% off, with the right sign in all 61 that were over 3%. Ten of those stretches have only a harmonic value, which was 5% too high on average. With the same anharmonic shifts, HSE06 was about 4% off (mostly too high), PBEsol 6% (mostly too low) and RPBE 3%."], "members": [{"member": "zinc-blende GaP", "note": "In r²SCAN it lies 290% above the host's phonon bands. The light atom with the largest share is H (99%), which is nearest to Ga at 1.63 Å.", "r²SCAN": 1551.0, "HSE06": 1537.0, "PBEsol": 1479.0, "RPBE": 1443.0}, {"member": "zinc-blende InP", "note": "In r²SCAN it lies 297% above the host's phonon bands. The light atom with the largest share is H (99%), which is nearest to In at 1.82 Å.", "r²SCAN": 1356.0, "HSE06": 1382.0, "PBEsol": 1325.0, "RPBE": 1259.0}], "agreement": {"margin": 10.0, "all methods": {"on_each_member's_sign": {"agree": 2, "disagree": 0}, "on_each_pair's_order": {"agree": 1, "disagree": 0}}, "HSE06 against r²SCAN": {"on_each_member's_sign": {"agree": 2, "disagree": 0}, "on_each_pair's_order": {"agree": 1, "disagree": 0}, "mean_difference": 6.0, "mean_absolute_difference_as_percent_of_the_mean_size": 1.4, "mean_absolute_difference_in_changes_between_members_as_percent_of_their_mean_size": 20.5}, "PBEsol against r²SCAN": {"on_each_member's_sign": {"agree": 2, "disagree": 0}, "on_each_pair's_order": {"agree": 1, "disagree": 0}, "mean_difference": -51.5, "mean_absolute_difference_as_percent_of_the_mean_size": 3.5, "mean_absolute_difference_in_changes_between_members_as_percent_of_their_mean_size": 21.0}, "RPBE against r²SCAN": {"on_each_member's_sign": {"agree": 2, "disagree": 0}, "on_each_pair's_order": {"agree": 1, "disagree": 0}, "mean_difference": -102.0, "mean_absolute_difference_as_percent_of_the_mean_size": 7.1, "mean_absolute_difference_in_changes_between_members_as_percent_of_their_mean_size": 5.6}}}]}